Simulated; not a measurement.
{"formula": "InSe2O5F", "space_group": "C222_1", "property": "orbital make-up of the electronic states", "method": {"name": "r²SCAN, with Löwdin's projections of the states", "program": "our DFT code", "known_error": "In our tests on 61 crystals, our DFT code and VASP agreed within 0.05 eV on a centre and 1 point on a share nine times in ten, but another choice of orbitals often changes a share by 10 to 60% of itself, and typically moves a centre by 0.1 eV, or by 0.3 for an early metal's d and 0.7 for a metal's p."}, "notes": ["Our DFT code projects the states on free atoms' orbitals, made orthogonal by Löwdin's method, and our own script averages over energy, so counts and shares are approximate.", "A shell's centre is the mean energy of the middle 80% of its filled states, over all its element's atoms, and its marks are the means around their 10% and 90% points. Its count includes its share of the bonds, so a formally empty shell has one too.", "What a shell has below the lowest energy that is counted, as in the 2s bands of N, O and F, is left out, so its count can be short.", "Energies are from the valence-band top, and states are counted down to −12 eV, or −17 for In 5s. A shell may have gaps between its marks, so its centre is a mean and needn't be a level. Weight in a distant band can pull a mark far out, and the centre too.", "The shares of the highest filled and the lowest empty state are means over any states that are degenerate with them. Those within 0.3 eV can differ, since a flatter band nearby can outweigh that state.", "The rest of the states lies in shells that aren't named, such as most elements' outer s, or in no orbital, as between the atoms.", "These states are calculated without spin–orbit coupling, which would split In 5p and Se 4p.", "The remaining notes are on the crystal's structure and ground state.", "The gap in r²SCAN is typically 20 to 30% too narrow, by our tests."], "structure": {"cell": {"a": 7.195, "b": 11.525, "c": 12.822}, "sites": [["In", "8c", 0.1434, 0.1046, 0.3779], ["Se", "8c", 0.0697, 0.2541, 0.6042], ["Se", "8c", 0.2047, 0.4665, 0.3496], ["O", "8c", 0.0169, 0.228, 0.4786], ["O", "8c", 0.0684, 0.0248, 0.8781], ["O", "8c", 0.1285, 0.4044, 0.5795], ["O", "8c", 0.1412, 0.2719, 0.8428], ["O", "8c", 0.1942, 0.4973, 0.2227], ["F", "4a", 0.7481, 0, 0], ["F", "4b", 0, 0.1816, 0.25]], "relaxed_in": "r²SCAN", "starting_structure": "a guess, made by putting other elements into another crystal's structure, and relaxing or resizing it with learned potentials"}, "values": {"filled_shells": {"In 5s": {"electrons_per_atom": 0.5, "centre_eV": -5.66, "lower_mark_eV": -8.8, "upper_mark_eV": -2.1}, "In 5p": {"electrons_per_atom": 0.7, "centre_eV": -4.16, "lower_mark_eV": -7.7, "upper_mark_eV": -1.4}, "Se 4p": {"electrons_per_atom": 2.1, "centre_eV": -4.65, "lower_mark_eV": -7.4, "upper_mark_eV": -1.3}, "O 2p": {"electrons_per_atom": 4.8, "centre_eV": -2.53, "lower_mark_eV": -6.4, "upper_mark_eV": -0.6}, "F 2p": {"electrons_per_atom": 5.6, "centre_eV": -3.16, "lower_mark_eV": -4.8, "upper_mark_eV": -2.1}}, "shares_within_0.3_eV_of_the_valence_band_top_percent": {"O 2p": 74, "Se 4p": 12, "In 5p": 1, "F 2p": 1, "the rest": 12}, "shares_within_0.3_eV_of_the_conduction_band_bottom_percent": {"Se 4p": 58, "O 2p": 20, "In 5s": 5, "In 5p": 1, "F 2p": 1, "the rest": 17}, "shares_of_the_highest_filled_state_percent": {"O 2p": 72, "Se 4p": 13, "In 5p": 1, "the rest": 15}, "shares_of_the_lowest_empty_state_percent": {"Se 4p": 59, "O 2p": 17, "In 5s": 5, "F 2p": 1, "the rest": 18}}, "ground_state": {"method": "r²SCAN", "program": "our DFT code", "energy_above_hull_meV_per_atom": 0, "magnetic_order": "none"}, "run_times": {"this_property": ["Our DFT code, r²SCAN single point with density of states (36 atoms, 48 k-points, 405-point k-mesh for the density of states): 2.1 min on 16 vCPUs (AMD EPYC)."]}}